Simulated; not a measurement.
{"series": "Single impacts of an atom at 5 eV on a free monolayer of h-BN, along the normal, aimed at a point 0.1 Å from the highest B atom", "what_changes": "the projectile", "about": "These values are gathered from the members' own records, and the series may have further members that aren't given here. A pair of members is compared in the methods that have both. The methods disagree on it if two put it in opposite orders, each by more than any stated margin, and it's otherwise too close to tell if one is within that margin. Signs are counted likewise. A percentage is null where the mean size is within the margin. Agreement between methods doesn't show that they're right.", "quantities": [{"quantity": "the share of its energy that the projectile takes away, in %", "methods_and_checks": ["Each value is from one trajectory of a neutral atom into a slab at rest, by Born–Oppenheimer dynamics in VASP in the functional that is named. It hasn't been checked against measurements. The periodic cells are small, which can change what leaves and the damage. Such cells were tested against much larger ones with Ar, on a learned potential. Where either cell lost an atom off its top, both lost as many in about 70%. The counts of broken bonds differed by 28% of their mean. Bonds are judged by distance."], "members": [{"member": "H", "note": "In r²SCAN: The H is reflected, and keeps 4.27 eV (85.4% of its energy). Nothing else leaves within 77 fs. No bond is left broken or new.", "r²SCAN": 85.4}, {"member": "O", "note": "In r²SCAN: The O is reflected, and keeps 0.68 eV (13.6% of its energy). Nothing else leaves within 144 fs. No bond is left broken or new. Its own record lists a doubt.", "r²SCAN": 13.6}, {"member": "F", "note": "In r²SCAN: The F is reflected, but skims along the surface with 0.43 eV, and its motion along the normal is 0.15 eV short of getting away. It was taken out before it met the surface again, so its fate is open. Nothing else leaves within 148 fs. No bond is left broken or new. Its own record lists a doubt."}, {"member": "Cl", "note": "In r²SCAN: The Cl is reflected, but skims along the surface with 0.20 eV, and its motion along the normal is 0.03 eV short of getting away. It was taken out before it met the surface again, so its fate is open. Nothing else leaves within 210 fs. No bond is left broken or new. Its own record lists a doubt."}]}, {"quantity": "the projectile's greatest depth beneath the host's highest atom, in Å", "methods_and_checks": ["Each value is from one trajectory of a neutral atom into a slab at rest, by Born–Oppenheimer dynamics in VASP in the functional that is named. It hasn't been checked against measurements."], "members": [{"member": "H", "r²SCAN": -0.82}, {"member": "O", "note": "Its own record lists a doubt.", "r²SCAN": -1.16}, {"member": "F", "note": "Its own record lists a doubt.", "r²SCAN": -1.23}, {"member": "Cl", "note": "Its own record lists a doubt.", "r²SCAN": -1.53}]}, {"quantity": "the greatest kinetic energy of any of the slab's atoms, in eV", "methods_and_checks": ["Each value is from one trajectory of a neutral atom into a slab at rest, by Born–Oppenheimer dynamics in VASP in the functional that is named. It hasn't been checked against measurements."], "members": [{"member": "H", "r²SCAN": 0.55}, {"member": "O", "note": "Its own record lists a doubt.", "r²SCAN": 2.07}, {"member": "F", "note": "Its own record lists a doubt.", "r²SCAN": 3.13}, {"member": "Cl", "note": "Its own record lists a doubt.", "r²SCAN": 1.2}]}, {"quantity": "the potential energy at the step with the greatest force on the projectile, in eV", "methods_and_checks": ["Single points in VASP on structures from one r²SCAN trajectory for each member, counted from the slab at rest and the projectile far away. All the methods share those structures, and what an impact leaves is partly chance, so their agreement doesn't make a jump between members a trend. No such energy has been checked against a measurement."], "members": [{"member": "H", "r²SCAN": 4.79, "r²SCAN+rVV10": 4.77, "PBEsol": 4.53, "RPBE": 4.84}, {"member": "O", "note": "Its own record lists a doubt.", "r²SCAN": 3.1, "r²SCAN+rVV10": 3.03, "PBEsol": 2.44, "RPBE": 3.43}, {"member": "F", "note": "Its own record lists a doubt.", "r²SCAN": 3.3, "r²SCAN+rVV10": 3.23, "PBEsol": 2.74, "RPBE": 3.68, "HSE06": 3.61}, {"member": "Cl", "note": "Its own record lists a doubt.", "r²SCAN": 3.03, "r²SCAN+rVV10": 2.9, "PBEsol": 2.41, "RPBE": 3.31}], "agreement": {"margin": 0.2, "all methods": {"on_each_member's_sign": {"agree": 4, "disagree": 0}, "on_each_pair's_order": {"agree": 4, "disagree": 0, "too_close_to_tell": 2}}, "r²SCAN+rVV10 against r²SCAN": {"on_each_member's_sign": {"agree": 4, "disagree": 0}, "on_each_pair's_order": {"agree": 4, "disagree": 0, "too_close_to_tell": 2}, "mean_difference": -0.0725, "mean_absolute_difference_as_percent_of_the_mean_size": 2.0, "mean_absolute_difference_in_changes_between_members_as_percent_of_their_mean_size": 6.0}, "PBEsol against r²SCAN": {"on_each_member's_sign": {"agree": 4, "disagree": 0}, "on_each_pair's_order": {"agree": 4, "disagree": 0, "too_close_to_tell": 2}, "mean_difference": -0.525, "mean_absolute_difference_as_percent_of_the_mean_size": 14.8, "mean_absolute_difference_in_changes_between_members_as_percent_of_their_mean_size": 23.0}, "RPBE against r²SCAN": {"on_each_member's_sign": {"agree": 4, "disagree": 0}, "on_each_pair's_order": {"agree": 4, "disagree": 0, "too_close_to_tell": 2}, "mean_difference": 0.26, "mean_absolute_difference_as_percent_of_the_mean_size": 7.3, "mean_absolute_difference_in_changes_between_members_as_percent_of_their_mean_size": 19.0}}}]}